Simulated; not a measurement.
{"material": "Cmcm YGe₃(001) on R-3m RbHoS₂(0001)", "family": "metals on semiconductors and insulators", "design": {"substrate": "RbHoS2", "film": "YGe3", "fit": 1}, "method": "One abrupt interface between two stoichiometric slabs in vacuum, at 0 K, with the film strained to the substrate. Each crystal was relaxed beforehand in r²SCAN+rVV10 in VASP. The learned potential PET-MAD ranked its faces and endings, and with D3 chose the arrangement, and but for a ferromagnet set the film's thinning and inner displacements and each slab's far face, which DFT holds as they are. r²SCAN+rVV10 in our DFT code (PAW, 480 eV, dipole correction) relaxed up to 6 Å on each side of the interface, and the same atoms of each slab alone, for up to three pairs of endings. The values are those of the pair with the highest work of separation less what its two cuts cost in the potential. Band edges are those of the unstrained bulk crystals in HSE06, plus any spin–orbit shift from r²SCAN in VASP, lined up by the atoms' potentials in each slab's middle, and followed to the interface along any field there.", "check_against_measurements": {"summary": "The barriers were compared with published measurements on 249 pairs, whatever face was measured and with a pair's two barriers related by its measured gap, and were 0.45 eV off for electrons and 0.53 for holes (root mean square), with the largest misses on wide gaps. Their differences between two substrates under one metal beat predicting none, though for electrons only narrowly without the gaps of over 5 eV, but those between two metals on one substrate didn't: they were 0.44 eV off against 0.38, though 70% of those measured at 0.2 eV or more had the right sign. The works were compared with those of 62 pairs, mostly from liquid drops on ceramics or glass and then raised by 28% (the median by which the solid metals' calculated surface energies exceed their liquids' measured surface tensions), and were 0.76 J/m² too high on average, most of all on nitrides, SiC and diamond, and their differences were worse than predicting none (1.04 against 0.54 J/m²). The dipole is unchecked. Where two metals' barriers were calculated to differ by 0.65 eV or more, the measured difference was typically a third of that, so a ranking of metals is the calculation's, and may not hold in real contacts. The 25 electron barriers that were calculated at 0.6 eV or less, with 1.5 eV or more for holes, were 0.5 eV too low on average. About a fifth of the library was added after this comparison: most of its magnets, ordered alloys and semimetals, every crystal of over 24 atoms, and those with Pr, Nd or a noble gas. Eleven electron barriers with those metals, seven of them Cr's, were then 0.77 eV off, or 0.43 without Cr on BN, which was 2.2 eV too low. Three more were stopped unfinished.", "properties": {"electron barrier": {"bar": "missed, with an error in a change of substrate of 0.63 eV, against a bar of 0.40 and 1.31 for predicting no change", "least_change_taken_as_resolved": "0.65 eV"}, "hole barrier": {"bar": "missed, with an error in a change of substrate of 0.80 eV, against a bar of 0.40 and 1.71 for predicting no change", "least_change_taken_as_resolved": "0.8 eV"}}, "failed": {"a barrier's change between two metals on one substrate": "an error of 0.44 eV, against a bar of 0.40 and 0.38 for predicting no change", "work of separation": "an error in a change of 1.04 J/m², against a bar of 0.45 and 0.54 for predicting no change"}}, "known_limit": "Against measurements of liquid metals on crystals with a gap, this method's works of separation did worse than predicting no change. They are those of ideal, clean faces, and can be many times the measured ones, above all on diamond, SiC and nitrides. Where our DFT code holds a lanthanide's 4f shell in the core, it uses pslibrary's PAW files with an added f projector. That projector was set by agreement with VASP, so a repeat in VASP isn't wholly independent.", "warnings": ["The 4f electrons of Ho are held in the core, as for a trivalent atom.", "Nothing tests whether the two crystals would react, or whether this interface could be grown. Other faces, endings or oxygen contents can give very different values."], "caution": "Some of these results are doubtful; see the notes after them.", "substrate": {"formula": "RbHoS2", "space_group": "R-3m", "lattice_lengths_A": [4.022, 4.022, 22.815], "face": "(0001)", "cells_in_the_ending": 2, "outer_planes_before_relaxing": "Rb, S₂ at 2.3 Å", "hse06_gap_eV": 3.16, "spin_orbit_coupling_included": true, "bare_ionisation_energy_eV": 2.1, "bare_electron_affinity_eV": -1.06}, "film": {"formula": "YGe3", "space_group": "Cmcm", "lattice_lengths_A": [3.998, 21.045, 3.886], "face": "(001)", "cells_in_the_ending": 1, "outer_planes_before_relaxing": "YGe₃, YGe₃ at 1.9 Å", "bare_work_function_eV": 4.08}, "fit": "2 cells of YGe₃(001) on 6 of RbHoS₂(0001), with [100] along [1-210], in 84.1 Å² and 120 atoms; the film is strained by +0.6% and −0.7% in the plane and +0.2% along its normal", "values": {"electron_barrier_eV": 2.88, "hole_barrier_eV": 0.27, "work_of_separation_J_per_m2": 0.28, "shortest_distance_across_A": 3.69, "interface_dipole_eV": 2.26}, "standard_errors": {"electron_barrier_eV": 0.2, "hole_barrier_eV": 0.2}, "definitions": {"electron_barrier_eV": "The substrate's conduction edge less the Fermi level.", "hole_barrier_eV": "The Fermi level less the substrate's valence edge.", "work_of_separation_J_per_m2": "The energy to part the interface into two relaxed slabs, with the film still strained.", "shortest_distance_across_A": "The shortest distance between an atom of the substrate and one of the film.", "interface_dipole_eV": "How far joining raises the film's levels against the substrate's, from where a common vacuum level puts them.", "standard_errors": "Rough allowances for tied endings, a field in a slab or charge in r²SCAN's bands. They aren't statistical, and leave out the method's own error."}, "search": ["the learned potential PET-MAD, with D3's dispersion, relaxed 32 placings, and has a work of separation of 0.41 J/m² for this one", "RbHoS₂(0001) is made neutral by a partly filled outer plane, and ends, before relaxing and in 2 cells of its face, in Rb, S₂ at 2.3 Å", "YGe₃ ends, before relaxing and in one cell of its face, in YGe₃, YGe₃ at 1.9 Å", "the potential has no spin, and was given Y in place of Ho"], "other_endings": [], "bonding": "shortest distance across 3.69 Å (Ge–Rb, the film's atom first); contacts within 1.17 times their covalent radii and 0.7 Å of both atoms' shortest: Ge–Rb 9.5 per nm² at 3.69–3.94 Å, Y–Rb 2.4 per nm² at 3.74–3.90 Å", "structure": {"cell_A": [[-8.045, 0.0, 0.0], [-2.011, -10.451, 0.0], [0.0, 0.0, 50.4]], "symbols": "Rb S S Ho Ho S S Rb Rb S S Ho Ho S S Rb Rb S S Ho Ho S S Rb Rb S S Ho Ho S S Rb Rb S S Ho Ho S S Rb Rb S S Ho Ho S S Rb Rb S S Ho Ho S S Rb Rb S S Ho Ho S S Rb Rb S S Ho Ho S S Rb Y Ge Ge Ge Y Ge Ge Ge Y Ge Ge Ge Y Ge Ge Ge Y Ge Ge Ge Y Ge Ge Ge Y Ge Ge Ge Y Ge Ge Ge Y Ge Ge Ge Y Ge Ge Ge Y Ge Ge Ge Y Ge Ge Ge", "substrate_atoms": 72, "positions_from_the_learned_potential_A": [[-8.07, -6.98, 7.58], [-2.01, -8.13, 9.66], [-8.05, -4.65, 9.63], [-6.02, -5.8, 11.1], [-2.03, -5.82, 11.14], [-8.03, -6.96, 12.62], [-6.05, -3.49, 12.62], [-8.04, -4.64, 14.93], [-2.01, -8.13, 14.93], [-2.01, -5.81, 17.27], [-6.03, -5.81, 17.27], [-6.03, -3.48, 18.73], [-8.04, -6.97, 18.73], [-8.04, -4.64, 20.2], [-2.01, -8.13, 20.2], [-6.03, -5.81, 22.53], [-2.01, -5.81, 22.53], [-8.05, -6.97, 24.77], [-6.02, -3.47, 24.79], [-2.02, -8.14, 26.32], [-8.03, -4.64, 26.3], [-6.05, -5.82, 27.75], [-2.01, -5.82, 27.73], [-8.08, -7.0, 29.99], [-4.05, -0.01, 7.58], [-6.03, -1.16, 9.66], [-6.04, -8.13, 9.63], [-4.01, -9.28, 11.1], [-8.07, -9.3, 11.14], [-6.02, -10.44, 12.62], [-4.04, -6.97, 12.62], [-6.03, -8.13, 14.93], [-6.03, -1.16, 14.93], [-8.04, -9.29, 17.27], [-4.02, -9.29, 17.27], [-4.02, -6.97, 18.73], [-4.02, -0.0, 18.73], [-6.03, -8.13, 20.2], [-6.03, -1.16, 20.2], [-4.02, -9.29, 22.53], [-8.04, -9.29, 22.53], [-4.03, -0.02, 24.79], [-4.02, -6.95, 24.78], [-6.06, -1.17, 26.36], [-6.02, -8.12, 26.3], [-4.02, -9.28, 27.73], [-8.04, -9.27, 27.76], [-5.97, -10.31, 29.96], [-2.04, -3.5, 7.58], [-4.02, -4.64, 9.66], [-2.02, -1.16, 9.63], [-8.03, -2.32, 11.1], [-4.04, -2.33, 11.14], [-2.0, -3.47, 12.62], [-0.02, -0.01, 12.62], [-2.01, -1.16, 14.93], [-4.02, -4.64, 14.93], [-4.02, -2.32, 17.27], [-8.04, -2.32, 17.27], [-8.04, -0.0, 18.73], [-2.01, -3.48, 18.73], [-2.01, -1.16, 20.2], [-4.02, -4.64, 20.2], [-8.04, -2.32, 22.53], [-4.02, -2.32, 22.53], [-2.03, -3.48, 24.8], [-8.04, -0.01, 24.79], [-4.05, -4.66, 26.34], [-2.0, -1.15, 26.31], [-8.04, -2.33, 27.79], [-4.04, -2.3, 27.81], [-2.05, -3.5, 29.74], [-3.87, -6.57, 42.65], [-1.85, -4.37, 42.82], [-5.88, -8.75, 42.54], [-3.88, -0.7, 42.38], [-3.87, -3.19, 40.8], [-5.88, -5.64, 40.7], [-1.86, -0.96, 40.65], [-3.87, -8.95, 40.81], [-3.86, -6.67, 38.75], [-1.86, -4.14, 38.73], [-5.88, -8.89, 38.57], [-3.87, -0.91, 38.68], [-3.86, -3.2, 36.79], [-5.87, -5.77, 36.81], [-1.84, -0.96, 36.84], [-3.88, -8.94, 36.82], [-3.85, -6.68, 34.7], [-1.84, -4.19, 34.86], [-5.86, -8.88, 34.69], [-3.85, -0.9, 34.71], [-3.9, -3.28, 32.95], [-5.87, -5.48, 32.7], [-1.87, -1.12, 32.94], [-3.84, -9.13, 33.0], [-7.89, -6.57, 42.65], [-5.88, -4.37, 42.82], [-1.86, -8.75, 42.54], [-7.9, -0.7, 42.38], [-7.89, -3.19, 40.8], [-1.85, -5.64, 40.7], [-5.88, -0.96, 40.65], [-7.89, -8.95, 40.81], [-7.89, -6.67, 38.75], [-5.88, -4.14, 38.73], [-1.85, -8.89, 38.57], [-7.89, -0.91, 38.68], [-7.88, -3.19, 36.79], [-1.85, -5.76, 36.8], [-5.87, -0.97, 36.87], [-7.89, -8.95, 36.82], [-7.88, -6.68, 34.71], [-5.88, -4.24, 34.85], [-1.83, -8.89, 34.67], [-7.95, -0.91, 34.7], [-7.85, -3.27, 32.9], [-1.85, -5.46, 32.76], [-5.89, -1.08, 33.02], [-7.87, -9.1, 33.0]], "relaxed_positions_A": [[-8.07, -6.98, 7.58], [-2.01, -8.13, 9.66], [-8.05, -4.65, 9.63], [-6.02, -5.8, 11.1], [-2.03, -5.82, 11.14], [-8.03, -6.96, 12.62], [-6.05, -3.49, 12.62], [-8.04, -4.64, 14.93], [-2.01, -8.13, 14.93], [-2.01, -5.81, 17.27], [-6.03, -5.81, 17.27], [-6.03, -3.48, 18.73], [-8.04, -6.97, 18.73], [-8.04, -4.64, 20.2], [-2.01, -8.13, 20.2], [-6.03, -5.81, 22.53], [-2.01, -5.81, 22.53], [-8.05, -6.97, 24.84], [-6.02, -3.47, 24.85], [-2.02, -8.14, 26.34], [-8.03, -4.64, 26.31], [-6.05, -5.8, 27.77], [-2.0, -5.81, 27.74], [-8.08, -6.98, 29.96], [-4.05, -0.01, 7.58], [-6.03, -1.16, 9.66], [-6.04, -8.13, 9.63], [-4.01, -9.28, 11.1], [-8.07, -9.3, 11.14], [-6.02, -10.44, 12.62], [-4.04, -6.97, 12.62], [-6.03, -8.13, 14.93], [-6.03, -1.16, 14.93], [-8.04, -9.29, 17.27], [-4.02, -9.29, 17.27], [-4.02, -6.97, 18.73], [-4.02, 0.0, 18.73], [-6.03, -8.13, 20.2], [-6.03, -1.16, 20.2], [-4.02, -9.29, 22.53], [-8.04, -9.29, 22.53], [-4.03, -0.0, 24.85], [-4.02, -6.95, 24.85], [-6.05, -1.15, 26.36], [-6.02, -8.11, 26.32], [-4.02, -9.28, 27.75], [-8.04, -9.27, 27.77], [-5.98, -10.32, 29.94], [-2.04, -3.5, 7.58], [-4.02, -4.64, 9.66], [-2.02, -1.16, 9.63], [-8.03, -2.32, 11.1], [-4.04, -2.33, 11.14], [-2.0, -3.47, 12.62], [-0.02, -0.01, 12.62], [-2.01, -1.16, 14.93], [-4.02, -4.64, 14.93], [-4.02, -2.32, 17.27], [-8.04, -2.32, 17.27], [-8.04, 0.0, 18.73], [-2.01, -3.48, 18.73], [-2.01, -1.16, 20.2], [-4.02, -4.64, 20.2], [-8.04, -2.32, 22.53], [-4.02, -2.32, 22.53], [-2.03, -3.48, 24.86], [-8.04, 0.0, 24.85], [-4.05, -4.65, 26.34], [-2.0, -1.14, 26.31], [-8.04, -2.32, 27.77], [-4.04, -2.29, 27.79], [-2.03, -3.5, 29.72], [-3.87, -6.6, 42.7], [-1.86, -4.4, 42.87], [-5.88, -8.78, 42.58], [-3.88, -0.74, 42.43], [-3.87, -3.22, 40.85], [-5.88, -5.67, 40.75], [-1.86, -1.0, 40.69], [-3.87, -8.98, 40.86], [-3.87, -6.7, 38.79], [-1.86, -4.17, 38.78], [-5.88, -8.92, 38.61], [-3.87, -0.94, 38.73], [-3.87, -3.21, 36.85], [-5.88, -5.78, 36.83], [-1.85, -0.96, 36.89], [-3.88, -8.96, 36.86], [-3.85, -6.69, 34.77], [-1.85, -4.17, 34.91], [-5.87, -8.88, 34.69], [-3.85, -0.89, 34.78], [-3.9, -3.32, 32.96], [-5.86, -5.5, 32.8], [-1.87, -1.12, 33.03], [-3.85, -9.14, 33.04], [-7.89, -6.6, 42.7], [-5.88, -4.4, 42.87], [-1.86, -8.78, 42.58], [-7.9, -0.74, 42.43], [-7.89, -3.22, 40.85], [-1.86, -5.67, 40.75], [-5.88, -1.0, 40.69], [-7.9, -8.98, 40.86], [-7.89, -6.7, 38.79], [-5.88, -4.17, 38.78], [-1.86, -8.92, 38.61], [-7.89, -0.94, 38.73], [-7.89, -3.21, 36.85], [-1.85, -5.77, 36.82], [-5.87, -0.96, 36.91], [-7.9, -8.97, 36.85], [-7.88, -6.69, 34.76], [-5.89, -4.21, 34.91], [-1.82, -8.88, 34.68], [-7.93, -0.9, 34.77], [-7.85, -3.31, 32.92], [-1.85, -5.47, 32.83], [-5.87, -1.1, 33.11], [-7.88, -9.13, 33.02]], "largest_force_eV_per_A": 0.023}, "notes_on_the_results": {"warnings": ["Alone, the slab of RbHoS₂ has states deep in its gap, as a face that isn't fully reconstructed does. Its bare levels, the dipole and the work may therefore be far from a real surface's.", "The Fermi level has reached r²SCAN's own valence band, whose carriers hold it back, so the barriers are less sure. The edges are read just behind the relaxed atoms."]}, "run_times": ["structure search with the learned potential PET-MAD and D3 (120 atoms): 184 s on 16 vCPUs (AMD EPYC).", "r²SCAN+rVV10 potentials and edges of a bulk crystal in our DFT code (4 atoms): 5 s on 16 vCPUs (AMD EPYC).", "HSE06 band edges of a bulk crystal in our DFT code (4 atoms): 28 s on 16 vCPUs (Intel Xeon).", "r²SCAN+rVV10 relaxation of a slab in our DFT code, 3 runs (48 to 120 atoms): 35 to 561 s each on 16 vCPUs (AMD EPYC, Intel Xeon).", "r²SCAN+rVV10 single point of a slab in our DFT code, 3 runs (48 to 120 atoms): 46 to 306 s each on 16 vCPUs (AMD EPYC, Intel Xeon)."]}